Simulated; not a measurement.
{"material": "P-43m Cu₃NbSe₄(110) on P-4m2 Ga₂AsP(100) [zincblende (110)]", "family": "junctions of semiconductors and insulators", "design": {"substrate": "Ga2AsP", "film": "Cu3NbSe4", "fit": 1}, "method": "One abrupt interface between two stoichiometric slabs in vacuum, at 0 K, with the film strained to the substrate. Indices are on the axes of each space group's standard setting. Each crystal was relaxed beforehand in r²SCAN+rVV10 in VASP. The learned potential PET-MAD ranked its faces and endings, and with D3 chose the arrangement, and but for magnetic metals and some other magnets set the film's thinning and inner displacements and each slab's far face, which DFT holds as they are. r²SCAN+rVV10 in our DFT code (PAW, 480 eV, dipole correction) relaxed up to 6 Å on each side of the interface, and the same atoms of each slab alone, for up to three pairs of endings. The values are those of the pair with the highest work of separation less the cost of its two cuts, which is the potential's less what the bare slabs gain in DFT. That pair's bare film is then compared, by its shape, with a table, made once beforehand, of the substrates that this library's calculations relaxed for the same cut of its face. Here the most like of them lies clearly above the lowest in a cell that tiles this one, of those with no more paired anions. So the film is also started from that lowest slab, strained to fit, and relaxed and run in the same way as the search's. It ends 0.14 J/m² lower, so the work of separation, the film's bare levels and the dipole are that film's. The field that carries the film's band edges to the interface in the joined cell is still fitted with the search's own film. Band edges are those of the unstrained bulk crystals in HSE06, plus any spin–orbit shift, lined up by the atoms' potentials in each slab's middle, and followed to the interface along any field there. The spin–orbit shifts of Ga₂AsP and Cu₃NbSe₄ are from r²SCAN in VASP.", "check_against_measurements": {"summary": "The valence offsets were compared with published measurements on 103 pairs, whatever face was measured, and the conduction offsets on 40, many of them derived from measured gaps. They were 0.91 and 0.93 eV off (root mean square). Half of the valence offsets were within 0.38 eV, but 19 missed by over 1 eV, and the worst by 3.9 eV. Sorted afterwards, those with a face that is said to be made neutral by a partly filled plane, or with a warning of a field, did no better than predicting no change, and those with a gap of over 6 eV were about 1.2 eV off. The work and the dipole are unchecked. About a fifth of the library was added after this comparison: most of its magnets, ordered alloys and semimetals, every crystal of over 24 atoms, and those with Pr, Nd or a noble gas.", "properties": {"valence offset": {"bar": "missed, with a mean error in a change of 0.92 eV, against a bar of 0.35 and 1.76 for predicting no change", "least_change_taken_as_resolved": "0.95 eV"}, "conduction offset": {"bar": "missed, with a mean error in a change of 0.70 eV, against a bar of 0.35 and 1.42 for predicting no change", "least_change_taken_as_resolved": "0.95 eV"}}}, "warnings": ["Under this face, Ga₂AsP's ordered cell has planes with unlike shares of As and P, where a random alloy's are alike. So its bare levels and the values belong to this ordering and ending, and needn't be the alloy's.", "Ga₂AsP is a small ordered cell, which stands for a crystal whose mixed atoms are usually disordered. Its gap and band edges may differ from a random one's by a few tenths of an eV.", "Nothing tests how far the two crystals would react in time, or whether this interface could be grown. Other faces, endings or oxygen contents can give very different values."], "caution": "Some of these results are doubtful; see the notes after them.", "substrate": {"formula": "Ga2AsP", "space_group": "P-4m2", "lattice_lengths_A": [3.912, 3.912, 5.561], "face": "(100)", "cells_in_the_ending": 1, "outer_planes_before_relaxing": "GaP, GaAs at 2.0 Å", "on_the_relaxed_bare_face": "each element's outermost atom lies at a depth of 0.0 Å for P, 0.5 Å for Ga and 2.1 Å for As", "hse06_gap_eV": 1.76, "r2scan_rvv10_gap_without_spin_orbit_coupling_eV": 1.45, "spin_orbit_coupling_included": true, "bare_ionisation_energy_eV": 5.4, "bare_electron_affinity_eV": 3.64}, "film": {"formula": "Cu3NbSe4", "space_group": "P-43m", "lattice_lengths_A": [5.622, 5.622, 5.622], "face": "(110)", "cells_in_the_ending": 1, "outer_planes_before_relaxing": "CuSe, CuNbSe₂ at 2.0 Å (the cut goes through a plane of Cu₂Se₂, and leaves it partly filled, with CuSe)", "on_the_relaxed_bare_face": "each element's outermost atom lies at a depth of 0.0 Å for Se, 1.9 Å for Nb and 2.0 Å for Cu", "note": "The lattice lengths are the unstrained crystal's, and the bare levels the strained film's.", "hse06_gap_eV": 2.15, "r2scan_rvv10_gap_without_spin_orbit_coupling_eV": 1.51, "spin_orbit_coupling_included": true, "bare_ionisation_energy_eV": 7.13, "bare_electron_affinity_eV": 4.98}, "fit": "1 cell of Cu₃NbSe₄(110) on 2 of Ga₂AsP(100), with [001] along [001], in 43.5 Å² and 96 atoms; the film is strained by −1.1% and −1.6% in the plane and +1.1% along its normal", "values": {"valence_offset_eV": -0.27, "conduction_offset_eV": 0.12, "work_of_separation_J_per_m2": 0.75, "shortest_distance_across_A": 2.2, "interface_dipole_eV": 1.46, "alignment": "between types I and II, as the two conduction edges are nearly level"}, "standard_errors": {}, "definitions": {"valence_offset_eV": "The film's valence edge less the substrate's.", "conduction_offset_eV": "The film's conduction edge less the substrate's.", "work_of_separation_J_per_m2": "The energy to part the interface into two relaxed slabs, with the film still strained.", "shortest_distance_across_A": "The shortest distance between an atom of the substrate and one of the film.", "interface_dipole_eV": "How far joining raises the film's levels against the substrate's, from where a common vacuum level puts them."}, "search": ["the learned potential PET-MAD, with D3's dispersion, relaxed 32 placings of 2 pairs of endings, and has a work of separation of 0.89 J/m² for this one, against its own bare slabs", "Ga₂AsP ends, before relaxing and in one cell of its face, in GaP, GaAs at 2.0 Å", "Cu₃NbSe₄ ends, before relaxing and in one cell of its face, in CuSe, CuNbSe₂ at 2.0 Å (the cut goes through a plane of Cu₂Se₂, and leaves it partly filled, with CuSe)", "Ga₂AsP's indices are on its ordered cell's axes, and its (100) is the (110) face of its parent zincblende"], "other_endings": ["with Ga₂AsP ending in GaAs, GaP at 2.0 Å, the search's own cells rank 0.11 J/m² behind in the same DFT, and that pair was taken no further"], "bonding": "shortest distance across 2.20 Å (Cu–P, the film's atom first); contacts within 1.17 times their covalent radii and 0.7 Å of both atoms' shortest: Cu–P 2.3 per nm² at 2.20 Å, Se–Ga 2.3 per nm² at 2.59 Å", "structure": {"cell_A": [[0.0, 5.561, 0.0], [-7.824, 0.0, 0.0], [0.0, 0.0, 61.44]], "symbols": "Ga As Ga P Ga As Ga P Ga As Ga P Ga As Ga P Ga As Ga P Ga As Ga P Ga As Ga P Ga As Ga P Ga As Ga P Ga As Ga P Ga As Ga P Ga As Ga P Se Cu Cu Nb Se Se Se Cu Cu Se Cu Nb Se Se Se Cu Cu Se Cu Nb Se Se Se Cu Cu Se Cu Nb Se Se Se Cu Cu Se Cu Nb Se Se Se Cu Cu Se Cu Nb Se Se Cu Se", "substrate_atoms": 48, "positions_from_the_learned_potential_A": [[-1.96, 4.55, 7.51], [-3.91, 0.17, 6.77], [-3.91, 1.43, 8.89], [-1.95, 2.78, 9.04], [-1.95, 4.15, 10.99], [-3.91, 0.04, 10.93], [-3.91, 1.44, 12.92], [-1.96, 2.78, 12.92], [-1.96, 4.12, 14.87], [-3.91, 0.0, 14.87], [-3.91, 1.44, 16.83], [-1.96, 2.78, 16.83], [-1.96, 4.12, 18.79], [-3.91, 0.0, 18.79], [-3.91, 1.44, 20.74], [-1.96, 2.78, 20.74], [-1.96, 4.12, 22.7], [-3.91, 0.0, 22.7], [-3.92, 1.44, 24.65], [-1.96, 2.78, 24.65], [-1.98, 4.13, 26.61], [-3.94, 5.56, 26.61], [-3.98, 1.62, 28.4], [-1.94, 2.84, 28.58], [-5.87, 4.55, 7.51], [-7.82, 0.17, 6.77], [-7.82, 1.43, 8.89], [-5.86, 2.78, 9.04], [-5.86, 4.15, 10.99], [-7.82, 0.04, 10.93], [0.0, 1.44, 12.92], [-5.87, 2.78, 12.92], [-5.87, 4.12, 14.87], [0.0, 0.0, 14.87], [0.0, 1.44, 16.83], [-5.87, 2.78, 16.83], [-5.87, 4.12, 18.79], [0.0, 0.0, 18.79], [0.0, 1.44, 20.74], [-5.87, 2.78, 20.74], [-5.87, 4.12, 22.7], [0.0, 0.0, 22.7], [-7.82, 1.44, 24.65], [-5.87, 2.79, 24.65], [-5.86, 4.08, 26.65], [-7.82, 5.52, 26.61], [-7.75, 1.74, 28.2], [-5.88, 2.95, 28.73], [-7.74, 0.19, 54.67], [-5.85, 4.54, 54.16], [-0.1, 1.52, 52.65], [-0.15, 4.3, 52.68], [-5.9, 2.88, 52.54], [-2.1, 2.88, 52.67], [-4.05, 0.15, 50.63], [-2.11, 4.22, 50.66], [-6.03, 4.31, 50.6], [-0.17, 0.13, 50.67], [-4.04, 1.52, 48.63], [-4.04, 4.31, 48.62], [-2.05, 2.9, 48.62], [-6.04, 2.89, 48.62], [-0.13, 0.14, 46.61], [-6.0, 4.27, 46.62], [-2.08, 4.27, 46.61], [-4.04, 0.14, 46.61], [-0.13, 1.52, 44.61], [-0.13, 4.31, 44.6], [-5.96, 2.9, 44.6], [-2.13, 2.89, 44.6], [-4.04, 0.14, 42.59], [-2.08, 4.27, 42.6], [-5.99, 4.27, 42.59], [-0.12, 0.14, 42.59], [-4.04, 1.52, 40.59], [-4.04, 4.31, 40.58], [-2.05, 2.9, 40.58], [-6.04, 2.89, 40.59], [-0.13, 0.14, 38.57], [-6.0, 4.27, 38.58], [-2.08, 4.27, 38.57], [-4.04, 0.14, 38.57], [-0.13, 1.52, 36.57], [-0.13, 4.31, 36.56], [-5.96, 2.9, 36.56], [-2.13, 2.89, 36.57], [-4.05, 0.16, 34.55], [-2.11, 4.3, 34.57], [-5.99, 4.27, 34.56], [-0.13, 0.15, 34.56], [-4.03, 1.56, 32.58], [-4.06, 4.34, 32.53], [-2.04, 2.93, 32.56], [-6.01, 2.93, 32.56], [-2.37, 3.96, 30.42], [-3.94, 0.19, 30.54]], "relaxed_positions_A": [[-1.96, 4.55, 7.51], [-3.91, 0.17, 6.77], [-3.91, 1.43, 8.89], [-1.95, 2.78, 9.04], [-1.95, 4.15, 10.99], [-3.91, 0.04, 10.93], [-3.91, 1.44, 12.92], [-1.96, 2.78, 12.92], [-1.96, 4.12, 14.87], [-3.91, 0.0, 14.87], [-3.91, 1.44, 16.83], [-1.96, 2.78, 16.83], [-1.96, 4.12, 18.79], [-3.91, 0.0, 18.79], [-3.91, 1.44, 20.74], [-1.96, 2.78, 20.74], [-1.96, 4.12, 22.7], [-3.91, 0.0, 22.7], [-3.92, 1.44, 24.65], [-1.96, 2.78, 24.66], [-1.98, 4.13, 26.62], [-3.93, 5.56, 26.62], [-3.98, 1.63, 28.4], [-1.94, 2.84, 28.6], [-5.87, 4.55, 7.51], [-7.82, 0.17, 6.77], [-7.82, 1.43, 8.89], [-5.86, 2.78, 9.04], [-5.86, 4.15, 10.99], [-7.82, 0.04, 10.93], [0.0, 1.44, 12.92], [-5.87, 2.78, 12.92], [-5.87, 4.12, 14.87], [0.0, 0.0, 14.87], [0.0, 1.44, 16.83], [-5.87, 2.78, 16.83], [-5.87, 4.12, 18.79], [0.0, 0.0, 18.79], [0.0, 1.44, 20.74], [-5.87, 2.78, 20.74], [-5.87, 4.12, 22.7], [0.0, 0.0, 22.7], [-7.82, 1.44, 24.65], [-5.87, 2.79, 24.65], [-5.86, 4.07, 26.66], [-7.82, 5.53, 26.62], [-7.74, 1.75, 28.21], [-5.87, 2.97, 28.75], [-7.75, 0.2, 54.67], [-5.86, 4.54, 54.16], [-0.11, 1.52, 52.65], [-0.15, 4.3, 52.68], [-5.91, 2.88, 52.54], [-2.1, 2.89, 52.67], [-4.05, 0.15, 50.62], [-2.11, 4.23, 50.66], [-6.04, 4.31, 50.59], [-0.18, 0.13, 50.66], [-4.05, 1.52, 48.62], [-4.05, 4.31, 48.62], [-2.05, 2.9, 48.62], [-6.05, 2.89, 48.62], [-0.13, 0.15, 46.61], [-6.0, 4.28, 46.61], [-2.09, 4.28, 46.61], [-4.04, 0.15, 46.61], [-0.14, 1.52, 44.6], [-0.14, 4.31, 44.6], [-5.96, 2.9, 44.6], [-2.14, 2.89, 44.6], [-4.05, 0.15, 42.59], [-2.09, 4.28, 42.59], [-6.0, 4.28, 42.59], [-0.13, 0.15, 42.59], [-4.05, 1.52, 40.58], [-4.05, 4.31, 40.58], [-2.05, 2.9, 40.58], [-6.05, 2.89, 40.58], [-0.13, 0.15, 38.57], [-6.0, 4.28, 38.57], [-2.09, 4.28, 38.57], [-4.04, 0.15, 38.57], [-0.14, 1.52, 36.56], [-0.14, 4.31, 36.56], [-5.96, 2.9, 36.56], [-2.14, 2.89, 36.56], [-4.06, 0.17, 34.57], [-2.11, 4.31, 34.57], [-5.99, 4.27, 34.56], [-0.13, 0.15, 34.56], [-4.03, 1.56, 32.58], [-4.07, 4.34, 32.55], [-2.04, 2.92, 32.56], [-6.01, 2.93, 32.56], [-2.35, 3.97, 30.44], [-3.94, 0.17, 30.53]], "largest_force_eV_per_A": 0.02}, "notes_on_the_results": {"warnings": ["Cu₃NbSe₄'s bare levels, and so the dipole, are those of its partly filled plane, and may be far from a real surface's. So may the line-up, where the crystals hardly bond.", "Alone, the slab of Cu₃NbSe₄ has rearranged, moving an atom of Cu by 4.0 Å. Its bare levels are that slab's, and the work is measured against it.", "The joined cell is the search's own, and wasn't started again from the lower bare film, so it may not be the lowest. A lower one would have a higher work, and could have another line-up and dipole.", "The comparison with measurements had each search's own bare slabs and joined cell, so it doesn't test a work that is found this way."]}, "run_times": ["structure search with the learned potential PET-MAD and D3 (96 atoms): 136 s on 16 vCPUs (AMD EPYC).", "r²SCAN+rVV10 potentials and edges of a bulk crystal in our DFT code, 2 runs (4 to 8 atoms): 6 to 7 s each on 16 vCPUs (AMD EPYC, Intel Xeon).", "HSE06 band edges of a bulk crystal in our DFT code, 2 runs (4 to 8 atoms): 6 to 23 s each on 16 vCPUs (AMD EPYC).", "r²SCAN+rVV10 relaxation of a slab in our DFT code, 5 runs (48 to 96 atoms): 34 to 171 s each on 16 vCPUs (AMD EPYC).", "r²SCAN+rVV10 single point of a slab in our DFT code, 5 runs (48 to 96 atoms): 39 to 242 s each on 16 vCPUs (Intel Xeon).", "r²SCAN+rVV10 relaxation of the film that starts from the table's slab in our DFT code (48 atoms): 78 s on 16 vCPUs (Intel Xeon).", "r²SCAN+rVV10 single point of the film that starts from the table's slab in our DFT code (48 atoms): 107 s on 16 vCPUs (Intel Xeon).", "HSE06 band edges of Ga₂AsP, at listed points and over the zone, in our DFT code (4 atoms): 11 s on 16 vCPUs (Intel Xeon).", "HSE06 band edges of Cu₃NbSe₄, at listed points and over the zone, in our DFT code (8 atoms): 19 s on 16 vCPUs (AMD EPYC)."]}